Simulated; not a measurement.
{"material": "amorphous Al₇₀Ta₁₉Si₁₁ oxide", "family": "silicate, aluminate and oxynitride glasses", "design": {"Al": 70, "Mg": 0, "Sr": 0, "La": 0, "Y": 0, "Sc": 0, "Ta": 19, "Ti": 0, "nitrogen": 0}, "nominal_atomic_percent": {"Al": 25.5, "Ta": 6.92, "Si": 4.01, "O": 63.57}, "method": "One small cell of this glass, which a learned potential quenched from the melt. r²SCAN in the DFT code relaxed the atoms without spin, in a cell whose volume the potential had set, and HSE06 was run on the result. A gap lies between a cell's highest filled and lowest empty levels at Γ, so tail and defect states count. The formation energy is from the elements' crystals and O₂ and N₂ molecules, with no correction. The quench is many orders of magnitude faster than any real melt's, and the glass has no hydrogen or pores, so a deposited film may be denser or lighter. This composition may crystallise or unmix when it is really melted.", "check_against_measurements": "None of these values has been checked against measurements.", "atoms_in_the_cell": {"Al": 20, "O": 51, "Si": 3, "Ta": 6}, "shows_crystalline_order": false, "formation_energy_ev_per_atom": -3.071, "r2scan_gap_ev": 4.309, "hse06_gap_ev": 5.481, "relaxation": {"converged": true, "steps": 7, "energy_change_ev": -0.154, "largest_force_left_ev_per_angstrom": 0.015}, "structure_from_the_learned_potential": {"cubic_cell_side_angstrom": 10.046, "positions_angstrom": {"Al": [[9.843, 2.248, 8.431], [7.838, 7.432, 0.462], [6.65, 1.749, 1.495], [9.724, 3.484, 5.372], [8.903, 1.444, 3.776], [9.592, 8.24, 3.206], [3.203, 6.0, 9.75], [2.064, 3.472, 7.524], [6.586, 1.9, 5.362], [8.687, 6.327, 5.732], [2.618, 1.494, 0.046], [2.207, 9.077, 5.821], [2.484, 7.269, 2.629], [0.755, 7.624, 0.599], [1.531, 0.065, 2.812], [1.567, 2.928, 2.773], [1.463, 6.085, 4.932], [6.005, 4.633, 6.796], [4.33, 1.198, 6.583], [3.107, 6.136, 7.067]], "O": [[8.017, 8.568, 9.17], [9.896, 5.223, 5.034], [6.114, 1.239, 7.068], [7.678, 8.999, 6.712], [9.178, 7.864, 1.549], [3.453, 7.358, 8.526], [0.741, 4.046, 1.737], [3.983, 8.181, 2.72], [7.525, 5.705, 0.055], [6.473, 7.311, 1.63], [4.942, 1.051, 4.934], [9.002, 3.26, 9.57], [5.45, 0.688, 2.285], [5.835, 8.574, 4.69], [2.274, 6.594, 0.998], [4.622, 5.649, 6.292], [2.278, 7.331, 6.037], [2.613, 4.991, 8.422], [6.136, 3.422, 1.008], [2.879, 5.894, 3.777], [8.092, 4.91, 2.349], [1.544, 8.712, 1.825], [3.522, 9.631, 6.966], [0.708, 9.653, 6.46], [1.952, 1.456, 1.781], [0.32, 3.179, 6.986], [1.486, 2.232, 8.948], [5.428, 9.024, 8.564], [2.671, 9.837, 4.232], [5.607, 3.461, 5.452], [7.42, 5.441, 6.361], [3.311, 2.496, 6.856], [7.556, 0.404, 4.577], [8.215, 2.608, 5.169], [0.009, 6.082, 10.035], [8.112, 1.904, 2.329], [0.397, 2.495, 4.04], [5.718, 3.902, 8.351], [2.312, 4.775, 5.947], [0.75, 8.557, 9.154], [9.914, 9.986, 3.447], [3.08, 3.224, 3.619], [8.368, 7.776, 4.518], [6.718, 1.065, 9.941], [0.923, 7.309, 3.742], [3.923, 2.643, 9.991], [8.917, 0.753, 8.15], [3.166, 9.953, 9.578], [4.664, 5.227, 0.34], [9.63, 7.156, 6.931], [5.312, 5.089, 3.291]], "Si": [[7.338, 8.941, 5.137], [3.826, 8.983, 8.513], [5.083, 3.699, 9.79]], "Ta": [[6.975, 0.097, 8.44], [4.018, 4.482, 4.6], [9.261, 4.614, 0.781], [9.648, 8.821, 7.743], [6.352, 5.442, 1.754], [4.681, 9.658, 3.58]]}}, "structure_relaxed_by_dft": {"cubic_cell_side_angstrom": 10.046, "positions_angstrom": {"Al": [[9.829, 2.26, 8.431], [7.793, 7.45, 0.474], [6.687, 1.763, 1.485], [9.708, 3.492, 5.37], [8.904, 1.433, 3.797], [9.609, 8.24, 3.187], [3.209, 5.992, 9.752], [2.054, 3.468, 7.52], [6.578, 1.895, 5.373], [8.696, 6.328, 5.733], [2.612, 1.52, 0.043], [2.214, 9.081, 5.811], [2.484, 7.278, 2.633], [0.747, 7.588, 0.581], [1.538, 0.068, 2.808], [1.545, 2.952, 2.778], [1.477, 6.076, 4.916], [6.008, 4.651, 6.799], [4.321, 1.205, 6.566], [3.102, 6.128, 7.06]], "O": [[8.005, 8.591, 9.195], [9.901, 5.233, 5.018], [6.101, 1.23, 7.063], [7.659, 8.965, 6.721], [9.177, 7.795, 1.541], [3.448, 7.369, 8.53], [0.707, 4.072, 1.764], [3.96, 8.236, 2.684], [7.56, 5.723, 0.087], [6.465, 7.301, 1.664], [4.922, 1.054, 4.913], [8.992, 3.26, 9.583], [5.505, 0.659, 2.276], [5.842, 8.529, 4.672], [2.277, 6.59, 1.003], [4.618, 5.645, 6.299], [2.271, 7.333, 6.035], [2.632, 4.988, 8.414], [6.165, 3.429, 0.998], [2.905, 5.902, 3.778], [8.067, 4.902, 2.378], [1.503, 8.708, 1.82], [3.525, 9.627, 6.971], [0.717, 9.654, 6.457], [1.952, 1.471, 1.792], [0.308, 3.197, 6.988], [1.472, 2.249, 8.955], [5.411, 9.064, 8.618], [2.682, 9.834, 4.225], [5.608, 3.457, 5.464], [7.444, 5.433, 6.376], [3.287, 2.484, 6.848], [7.529, 0.385, 4.564], [8.212, 2.588, 5.174], [0.074, 6.027, 9.963], [8.13, 1.896, 2.341], [0.393, 2.492, 4.05], [5.732, 3.898, 8.346], [2.305, 4.78, 5.939], [0.719, 8.544, 9.142], [9.925, 9.984, 3.448], [3.065, 3.223, 3.649], [8.383, 7.787, 4.51], [6.755, 1.084, 9.924], [0.939, 7.315, 3.745], [3.934, 2.643, 9.983], [8.901, 0.768, 8.117], [3.128, 9.964, 9.584], [4.684, 5.235, 0.328], [9.627, 7.158, 6.949], [5.294, 5.074, 3.309]], "Si": [[7.341, 8.927, 5.143], [3.806, 8.995, 8.527], [5.1, 3.705, 9.792]], "Ta": [[6.977, 0.089, 8.444], [4.02, 4.47, 4.617], [9.25, 4.636, 0.744], [9.646, 8.83, 7.721], [6.369, 5.435, 1.786], [4.736, 9.648, 3.566]]}}, "run_times": ["a learned potential's quench at 7 K/ps in LAMMPS, 4 melts to a run, 4 runs (400 to 401 atoms): 3,744 to 4,257 s each on 4 vCPUs (AMD EPYC).", "a learned potential's quench of 6 small cells in LAMMPS (80 atoms): 291 s on 4 vCPUs (AMD EPYC).", "r²SCAN relaxation, 6 runs (79 to 82 atoms): 19 to 78 s each on 16 vCPUs (AMD EPYC, Intel Xeon).", "r²SCAN single point, 6 runs (79 to 82 atoms): 6 to 15 s each on 16 vCPUs (AMD EPYC, Intel Xeon).", "HSE06 single point, 6 runs (79 to 82 atoms): 11 to 54 s each on 16 vCPUs (AMD EPYC, Intel Xeon)."]}